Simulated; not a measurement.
{"series": "Adsorption of the compounds MCp2 on bare rutile TiO₂(110)", "what_changes": "the central atom M", "about": "These values are gathered from the members' own records, and the series may have further members that aren't given here. A pair of members is compared in the methods that have both. The methods disagree on it if two put it in opposite orders, each by more than any stated margin, and it's otherwise too close to tell if one is within that margin. Signs are counted likewise. A percentage is null where the mean size is within the margin. Agreement between methods doesn't show that they're right.", "quantities": [{"quantity": "adsorption energy, in eV", "methods_and_checks": ["Plane-wave PAW DFT, with one adsorbate in a periodic slab's cell. A learned potential proposed the poses, r²SCAN+rVV10 relaxed the best, and the other functionals took its lowest structure, which they relaxed again on metals and left as it was elsewhere, so another form may be lower in them. Each value is for the lowest structure found in which the adsorbate stays whole, counted from the clean slab and the free adsorbate, and is negative for binding. A member that reacted in every start, or in effect in its lowest structure, is missing. Reactions weren't searched for and no barrier was calculated, so a member with no remark on a lower product may be only metastable too. Members can also differ in their cell, as each one's coverage shows, and unlike surfaces in their slab's thickness and in how fully they're ended."], "members": [{"member": "MgCp2", "note": "0.9 per nm²; Mg bonded to the surface's O at 1.96 Å, with 7 Mg–C bonds much stretched; the search also met a lower product of a reaction, at -1.95 eV in r²SCAN+rVV10; its class is unchecked against measurements; its own record has a doubt", "r²SCAN+rVV10": -1.78, "rev-vdW-DF2": -1.54, "RPBE-D3": -1.61, "HSE06-D3": -2.04, "ωB97M-V": -1.68}, {"member": "CoCp2", "note": "0.9 per nm²; no bond to the surface; its class is unchecked against measurements; its own record has a doubt", "r²SCAN+rVV10": -1.41, "rev-vdW-DF2": -1.48, "RPBE-D3": -1.62, "HSE06-D3": -1.0}, {"member": "RuCp2", "note": "0.9 per nm²; C partly bonded to the surface's Ti at 3.05 Å; its class is unchecked against measurements", "r²SCAN+rVV10": -0.88, "rev-vdW-DF2": -0.7, "RPBE-D3": -0.79, "HSE06-D3": -1.01, "ωB97M-V": -0.94}], "agreement": {"margin": 0.05, "all methods": {"on_each_member's_sign": {"agree": 3, "disagree": 0}, "on_each_pair's_order": {"agree": 1, "disagree": 0, "too_close_to_tell": 2}}, "rev-vdW-DF2 against r²SCAN+rVV10": {"on_each_member's_sign": {"agree": 3, "disagree": 0}, "on_each_pair's_order": {"agree": 3, "disagree": 0}, "mean_difference": 0.117, "mean_absolute_difference_as_percent_of_the_mean_size": 12.0, "mean_absolute_difference_in_changes_between_members_as_percent_of_their_mean_size": 34.4}, "RPBE-D3 against r²SCAN+rVV10": {"on_each_member's_sign": {"agree": 3, "disagree": 0}, "on_each_pair's_order": {"agree": 2, "disagree": 0, "too_close_to_tell": 1}, "mean_difference": 0.0167, "mean_absolute_difference_as_percent_of_the_mean_size": 11.5, "mean_absolute_difference_in_changes_between_members_as_percent_of_their_mean_size": 42.2}, "HSE06-D3 against r²SCAN+rVV10": {"on_each_member's_sign": {"agree": 3, "disagree": 0}, "on_each_pair's_order": {"agree": 2, "disagree": 0, "too_close_to_tell": 1}, "mean_difference": 0.00667, "mean_absolute_difference_as_percent_of_the_mean_size": 19.7, "mean_absolute_difference_in_changes_between_members_as_percent_of_their_mean_size": 74.4}, "ωB97M-V against r²SCAN+rVV10": {"on_each_member's_sign": {"agree": 2, "disagree": 0}, "on_each_pair's_order": {"agree": 1, "disagree": 0}, "mean_difference": 0.02, "mean_absolute_difference_as_percent_of_the_mean_size": 6.0, "mean_absolute_difference_in_changes_between_members_as_percent_of_their_mean_size": 17.8}}}]}